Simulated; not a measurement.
{"formula": "Ca5In2As", "space_group": "I4/mcm", "property": "orbital make-up of the electronic states", "method": {"name": "r²SCAN, with Löwdin's projections of the states", "program": "our DFT code", "known_error": "In our tests on 61 crystals, our DFT code and VASP agreed within 0.05 eV on a centre and 1 point on a share nine times in ten, but another choice of orbitals often changes a share by 10 to 60% of itself, and typically moves a centre by 0.1 eV, or by 0.3 for an early metal's d and 0.7 for a metal's p."}, "notes": ["Our DFT code projects the states on free atoms' orbitals, made orthogonal by Löwdin's method, and our own script averages over energy, so counts and shares are approximate.", "A shell's centre is the mean energy of the middle 80% of its filled states, over all its element's atoms, and its marks are the means around their 10% and 90% points. Its count includes its share of the bonds, so a formally empty shell has one too.", "Energies are from the Fermi level, and states are counted down to −17 eV. A shell may have gaps between its marks, so its centre is a mean and needn't be a level. Weight in a distant band can pull a mark far out, and the centre too.", "Densities of states are of both spins, and are converged to about 5%, except beside narrow peaks and in dips. Those at the Fermi level are averaged over about 0.1 eV, so beside a steep edge they take in its tail.", "The rest of the states lies in shells that aren't named, such as most elements' outer s, or in no orbital, as between the atoms. Most metals' empty p shells aren't projected on, so their neighbours' counts and shares take in part of that weight.", "The empty d shell of Ca is projected on for the shares, and not for the counts.", "The d shell of Ca is wide enough to take in part of the neighbours' states, so its weight at the Fermi level can be too high.", "These states are calculated without spin–orbit coupling, which would split In 5p."], "caution": "The crystal's structure or ground state is in some doubt; see the notes after the results.", "structure": {"cell": {"a": 7.864, "c": 15.659}, "sites": [["Ca", "4c", 0, 0, 0], ["Ca", "16l", 0.1703, 0.6703, 0.1526], ["In", "8h", 0.3719, 0.8719, 0], ["As", "4a", 0, 0, 0.25]], "relaxed_in": "r²SCAN", "starting_structure": "a guess, made by putting other elements into a known structure and scaling its cell"}, "values": {"filled_shells": {"In 5s": {"electrons_per_atom": 1.5, "centre_eV": -5.28, "lower_mark_eV": -6.8, "upper_mark_eV": -2.4}, "In 5p": {"electrons_per_atom": 3.2, "centre_eV": -1.22, "lower_mark_eV": -3.8, "upper_mark_eV": -0.2}, "As 4s": {"electrons_per_atom": 1.8, "centre_eV": -10.22, "lower_mark_eV": -10.3, "upper_mark_eV": -9.1}, "As 4p": {"electrons_per_atom": 4.8, "centre_eV": -2.21, "lower_mark_eV": -3.0, "upper_mark_eV": -0.9}}, "states_at_the_fermi_level_per_eV_per_atom": 0.46, "mean_states_per_eV_per_atom_in_ranges_from_the_fermi_level": {"−1.5 to 0 eV": 0.61, "−0.3 to 0 eV": 0.9, "0 to 0.3 eV": 0.4, "0 to 1.5 eV": 0.54}, "shares_at_the_fermi_level_percent": {"Ca 3d": 42, "In 5p": 42, "As 4p": 6, "In 5s": 1, "the rest": 9}, "states_at_the_fermi_level_per_eV_per_atom_of_its_element": {"Ca 3d": 0.31, "In 5s": 0.022, "In 5p": 0.76, "As 4s": 0.003, "As 4p": 0.22}}, "ground_state": {"method": "r²SCAN", "program": "our DFT code", "energy_above_hull_meV_per_atom": 127, "magnetic_order": "antiferromagnetic"}, "notes_on_the_results": {"notes": ["Within 1.5 eV of the Fermi level the density of states, per eV and atom and averaged over about 0.1 eV, is highest (1.23) at +1.45 eV. Within 1.5 eV of the Fermi level it is lowest (0.23) at −0.85 eV.", "The remaining notes are on the crystal's structure and ground state.", "Only some starts reach its moments, and DFT often gives such a metal moments that the real one lacks, so this one's may not be real."]}, "run_times": {"this_property": ["Our DFT code, r²SCAN single point with density of states, 2 runs (16 atoms, 5×5×5 k-mesh, 10×10×10 k-mesh for the density of states, spin-polarised): 3.7 to 4.1 min each on 16 vCPUs (Intel Xeon).", "Of these, the runs added for the analysis of the shells (methods run: r²SCAN) used 66 vCPU-minutes.", "Of these, the runs added for the analysis of the Fermi level (methods run: r²SCAN) used 59 vCPU-minutes.", "A calculation may also rest on runs that weren't added for it."]}}